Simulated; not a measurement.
{"material": "R-3m CuGaO₂(01-12) on Fm-3m PbSe(100)", "family": "junctions of semiconductors and insulators", "design": {"substrate": "PbSe", "film": "CuGaO2", "fit": 1}, "method": "One abrupt interface between two stoichiometric slabs in vacuum, at 0 K, with the film strained to the substrate. Indices are on the axes of each space group's standard setting. Each crystal was relaxed beforehand in r²SCAN+rVV10 in VASP. The learned potential PET-MAD ranked its faces and endings, and with D3 chose the arrangement, and but for magnetic metals and some other magnets set the film's thinning and inner displacements and each slab's far face, which DFT holds as they are. r²SCAN+rVV10 in our DFT code (PAW, 480 eV, dipole correction) relaxed up to 6 Å on each side of the interface, and the same atoms of each slab alone, for up to three pairs of endings. The values are those of the pair with the highest work of separation less the cost of its two cuts, which is the potential's less what the bare slabs gain in DFT. Band edges are those of the unstrained bulk crystals in HSE06, plus any spin–orbit shift, lined up by the atoms' potentials in each slab's middle, and followed to the interface along any field there. The spin–orbit shifts of PbSe are HSE06's own, on that build. They're how far the whole zone's edges move, against the mean potential, when the coupling is turned on. The spin–orbit shifts of CuGaO₂ are from r²SCAN in VASP.", "check_against_measurements": {"summary": "The valence offsets were compared with published measurements on 103 pairs, whatever face was measured, and the conduction offsets on 40, many of them derived from measured gaps. They were 0.91 and 0.93 eV off (root mean square). Half of the valence offsets were within 0.38 eV, but 19 missed by over 1 eV, and the worst by 3.9 eV. Sorted afterwards, those with a face that is said to be made neutral by a partly filled plane, or with a warning of a field, did no better than predicting no change, and those with a gap of over 6 eV were about 1.2 eV off. The work and the dipole are unchecked. About a fifth of the library was added after this comparison: most of its magnets, ordered alloys and semimetals, every crystal of over 24 atoms, and those with Pr, Nd or a noble gas.", "properties": {"valence offset": {"bar": "missed, with a mean error in a change of 0.92 eV, against a bar of 0.35 and 1.76 for predicting no change", "least_change_taken_as_resolved": "0.95 eV"}, "conduction offset": {"bar": "missed, with a mean error in a change of 0.70 eV, against a bar of 0.35 and 1.42 for predicting no change", "least_change_taken_as_resolved": "0.95 eV"}}}, "known_limit": "Our DFT code often warns that a k-mesh, which is shifted off Γ, lacks the crystal's symmetry. For 107 bulk crystals with that warning, the HSE06 gaps were within 0.1 eV of VASP's. Its effect on the slabs is untested.", "warnings": ["Nothing tests how far the two crystals would react in time, or whether this interface could be grown. Other faces, endings or oxygen contents can give very different values."], "caution": "Some of these results are doubtful; see the notes after them.", "substrate": {"formula": "PbSe", "space_group": "Fm-3m", "lattice_lengths_A": [6.145, 6.145, 6.145], "face": "(100)", "cells_in_the_ending": 1, "outer_planes_before_relaxing": "PbSe, PbSe at 3.1 Å", "on_the_relaxed_bare_face": "each element's outermost atom lies at a depth of 0.0 Å for Se and 0.1 Å for Pb", "hse06_gap_eV": 0.15, "r2scan_rvv10_gap_without_spin_orbit_coupling_eV": 0.57, "spin_orbit_coupling_included": true, "bare_ionisation_energy_eV": 4.52, "bare_electron_affinity_eV": 4.36}, "film": {"formula": "CuGaO2", "space_group": "R-3m", "lattice_lengths_A": [2.96, 2.96, 17.18], "face": "(01-12)", "cells_in_the_ending": 1, "outer_planes_before_relaxing": "O, CuGa at 0.5 Å, O at 1.1 Å, O at 2.5 Å", "on_the_relaxed_bare_face": "each element's outermost atom lies at a depth of 0.0 Å for O, 0.5 Å for Cu and 0.5 Å for Ga", "note": "The lattice lengths are the unstrained crystal's, and the bare levels the strained film's.", "hse06_gap_eV": 2.43, "r2scan_rvv10_gap_without_spin_orbit_coupling_eV": 1.27, "spin_orbit_coupling_included": true, "bare_ionisation_energy_eV": 5.66, "bare_electron_affinity_eV": 3.23}, "fit": "2 cells of CuGaO₂(01-12) on 2 of PbSe(100), with [01-1-1] along [001], in 37.8 Å² and 104 atoms; the film is strained by +3.8% and +2.8% in the plane and −2.6% along its normal", "values": {"valence_offset_eV": -0.57, "conduction_offset_eV": 1.71, "work_of_separation_J_per_m2": 0.7, "shortest_distance_across_A": 2.69, "interface_dipole_eV": 0.57, "alignment": "straddling (type I), with the lower conduction edge in PbSe and the higher valence edge in PbSe"}, "standard_errors": {}, "definitions": {"valence_offset_eV": "The film's valence edge less the substrate's.", "conduction_offset_eV": "The film's conduction edge less the substrate's.", "work_of_separation_J_per_m2": "The energy to part the interface into two relaxed slabs, with the film still strained.", "shortest_distance_across_A": "The shortest distance between an atom of the substrate and one of the film.", "interface_dipole_eV": "How far joining raises the film's levels against the substrate's, from where a common vacuum level puts them."}, "search": ["the learned potential PET-MAD, with D3's dispersion, relaxed 32 placings, and has a work of separation of 0.66 J/m² for this one", "PbSe ends, before relaxing and in one cell of its face, in PbSe, PbSe at 3.1 Å", "CuGaO₂ ends, before relaxing and in one cell of its face, in O, CuGa at 0.5 Å, O at 1.1 Å, O at 2.5 Å"], "other_endings": [], "bonding": "shortest distance across 2.69 Å (Ga–Se, the film's atom first); contacts within 1.17 times their covalent radii and 0.7 Å of both atoms' shortest: Ga–Se 2.6 per nm² at 2.69 Å, Cu–Pb 5.3 per nm² at 3.03–3.17 Å, Ga–Pb 2.6 per nm² at 3.07 Å", "structure": {"cell_A": [[4.345, 4.345, 0.0], [-4.345, 4.345, 0.0], [0.0, 0.0, 57.6]], "symbols": "Pb Se Pb Se Pb Se Pb Se Pb Se Pb Se Pb Se Pb Se Pb Se Pb Se Pb Se Pb Se Pb Se Pb Se Pb Se Pb Se O Cu Ga O O Cu Ga O O Cu Ga O O Cu Ga O O Cu Ga O O Cu Ga O O Cu Ga O O Cu Ga O O Cu Ga O O Cu Ga O O Cu Ga O O Cu Ga O O Cu Ga O O Cu Ga O O Cu Ga O O Cu Ga O O Cu Ga O O Cu Ga O", "substrate_atoms": 32, "positions_from_the_learned_potential_A": [[2.17, 2.17, 7.0], [-0.0, 8.68, 6.98], [4.34, 4.34, 9.87], [2.17, 2.17, 9.88], [2.17, 2.17, 13.08], [0.0, 0.0, 13.08], [0.0, 0.0, 16.15], [2.17, 2.17, 16.15], [2.17, 2.17, 19.23], [0.0, 0.0, 19.23], [0.0, 0.0, 22.3], [2.17, 2.17, 22.3], [2.17, 2.17, 25.42], [4.29, 4.32, 25.49], [-0.03, 8.59, 28.55], [1.98, 2.07, 28.44], [2.17, 6.52, 7.0], [-0.0, 4.34, 6.98], [-0.0, 4.34, 9.87], [2.17, 6.51, 9.88], [-2.17, 2.17, 13.08], [0.0, 4.35, 13.08], [0.0, 4.35, 16.15], [-2.17, 2.17, 16.15], [-2.17, 2.17, 19.23], [0.0, 4.35, 19.23], [0.0, 4.35, 22.3], [-2.17, 2.17, 22.3], [-2.16, 2.22, 25.48], [0.04, 4.39, 25.45], [0.01, 4.27, 28.29], [-2.09, 2.31, 28.32], [-2.13, 4.54, 50.62], [0.93, 7.6, 50.13], [-0.32, 4.18, 50.12], [1.78, 4.11, 49.81], [-0.43, 4.07, 48.21], [-1.71, 2.78, 47.77], [-0.62, 6.06, 47.85], [1.34, 5.84, 47.37], [-0.91, 5.76, 45.94], [-2.21, 4.47, 45.45], [1.05, 5.56, 45.45], [3.01, 5.36, 44.95], [0.71, 5.21, 43.55], [-0.59, 3.92, 43.06], [0.5, 7.18, 43.05], [-1.89, 2.63, 42.56], [0.15, 6.83, 41.16], [-1.14, 5.54, 40.66], [-2.23, 2.28, 40.66], [-0.27, 2.08, 40.17], [1.77, 6.27, 38.77], [0.48, 4.98, 38.27], [-2.78, 3.9, 38.27], [-0.82, 3.7, 37.77], [-3.13, 3.55, 36.38], [-0.08, 6.6, 35.88], [-1.16, 3.34, 35.88], [0.81, 3.13, 35.41], [-1.43, 3.07, 33.96], [1.63, 6.13, 33.6], [-1.65, 5.05, 33.5], [0.34, 4.84, 33.18], [-1.84, 4.79, 31.54], [-3.13, 3.46, 31.23], [0.23, 4.74, 31.29], [2.04, 4.39, 30.79], [0.04, 2.37, 50.62], [3.1, 5.43, 50.13], [1.86, 2.01, 50.12], [-0.4, 6.28, 49.81], [1.74, 1.9, 48.21], [0.46, 0.61, 47.77], [1.56, 3.89, 47.85], [3.51, 3.67, 47.37], [1.26, 3.59, 45.94], [-0.04, 2.3, 45.45], [3.22, 3.38, 45.45], [0.84, 7.53, 44.95], [2.88, 3.03, 43.55], [1.58, 1.75, 43.06], [2.67, 5.0, 43.05], [0.29, 0.46, 42.56], [2.33, 4.65, 41.16], [1.03, 3.37, 40.66], [-0.05, 0.1, 40.66], [-2.44, 4.25, 40.17], [3.95, 4.1, 38.77], [2.65, 2.81, 38.27], [-0.61, 1.72, 38.27], [1.35, 1.52, 37.77], [-0.95, 1.37, 36.38], [2.1, 4.43, 35.88], [1.01, 1.17, 35.88], [-1.37, 5.32, 35.42], [0.72, 0.88, 33.96], [3.78, 3.94, 33.54], [0.54, 2.85, 33.5], [2.49, 2.65, 33.07], [0.28, 2.66, 31.54], [-1.05, 1.37, 31.19], [2.33, 2.49, 31.1], [-0.1, 6.56, 30.8]], "relaxed_positions_A": [[2.17, 2.17, 7.0], [-0.0, 8.68, 6.98], [4.34, 4.34, 9.87], [2.17, 2.17, 9.88], [2.17, 2.17, 13.08], [0.0, 0.0, 13.08], [0.0, 0.0, 16.15], [2.17, 2.17, 16.15], [2.17, 2.17, 19.23], [0.0, 0.0, 19.23], [0.0, 0.0, 22.3], [2.17, 2.17, 22.3], [2.16, 2.16, 25.38], [4.32, 4.35, 25.45], [-0.05, 8.55, 28.58], [2.02, 2.1, 28.46], [2.17, 6.52, 7.0], [-0.0, 4.34, 6.98], [-0.0, 4.34, 9.87], [2.17, 6.51, 9.88], [-2.17, 2.17, 13.08], [0.0, 4.35, 13.08], [0.0, 4.35, 16.15], [-2.17, 2.17, 16.15], [-2.17, 2.17, 19.23], [0.0, 4.35, 19.23], [0.0, 4.35, 22.3], [-2.17, 2.17, 22.3], [-2.16, 2.2, 25.46], [0.01, 4.37, 25.42], [-0.0, 4.26, 28.27], [-2.13, 2.26, 28.31], [-2.13, 4.54, 50.62], [0.93, 7.6, 50.13], [-0.32, 4.18, 50.12], [1.78, 4.11, 49.81], [-0.43, 4.07, 48.21], [-1.71, 2.78, 47.77], [-0.61, 6.06, 47.85], [1.34, 5.84, 47.37], [-0.91, 5.76, 45.94], [-2.21, 4.47, 45.45], [1.05, 5.56, 45.45], [3.01, 5.36, 44.95], [0.71, 5.21, 43.55], [-0.59, 3.92, 43.06], [0.5, 7.18, 43.05], [-1.89, 2.63, 42.56], [0.16, 6.83, 41.16], [-1.14, 5.54, 40.66], [-2.23, 2.28, 40.66], [-0.27, 2.08, 40.17], [1.77, 6.27, 38.77], [0.48, 4.98, 38.27], [-2.78, 3.9, 38.27], [-0.82, 3.7, 37.77], [-3.12, 3.55, 36.38], [-0.08, 6.6, 35.88], [-1.16, 3.34, 35.88], [0.81, 3.13, 35.42], [-1.43, 3.08, 33.96], [1.63, 6.13, 33.61], [-1.64, 5.06, 33.51], [0.34, 4.85, 33.18], [-1.83, 4.8, 31.54], [-3.13, 3.48, 31.23], [0.24, 4.75, 31.29], [2.05, 4.4, 30.81], [0.05, 2.37, 50.62], [3.11, 5.43, 50.13], [1.86, 2.01, 50.12], [-0.39, 6.28, 49.81], [1.75, 1.9, 48.21], [0.46, 0.61, 47.77], [1.56, 3.89, 47.85], [3.52, 3.67, 47.37], [1.26, 3.59, 45.94], [-0.04, 2.3, 45.45], [3.23, 3.38, 45.45], [0.84, 7.53, 44.95], [2.88, 3.03, 43.55], [1.58, 1.75, 43.06], [2.67, 5.0, 43.05], [0.29, 0.46, 42.56], [2.33, 4.65, 41.16], [1.03, 3.36, 40.66], [-0.05, 0.1, 40.66], [-2.44, 4.25, 40.17], [3.95, 4.1, 38.77], [2.65, 2.81, 38.27], [-0.61, 1.72, 38.27], [1.35, 1.52, 37.77], [-0.95, 1.37, 36.38], [2.1, 4.43, 35.88], [1.01, 1.17, 35.88], [-1.37, 5.32, 35.42], [0.73, 0.89, 33.95], [3.78, 3.94, 33.53], [0.54, 2.86, 33.5], [2.49, 2.66, 33.07], [0.28, 2.66, 31.54], [-1.03, 1.36, 31.2], [2.33, 2.49, 31.11], [-0.09, 6.57, 30.82]], "largest_force_eV_per_A": 0.021}, "notes_on_the_results": {"warnings": ["Spin–orbit coupling may close or invert PbSe's gap, so its edges may be out by a few tenths of an eV.", "The comparison with measurements had no search of the whole zone, and took every spin–orbit shift from r²SCAN, so it doesn't test how the edges of PbSe are found here."]}, "run_times": ["structure search with the learned potential PET-MAD and D3 (104 atoms): 142 s on 16 vCPUs (AMD EPYC).", "r²SCAN+rVV10 potentials and edges of a bulk crystal in our DFT code, 2 runs (2 to 4 atoms): 4 s each on 16 vCPUs (AMD EPYC).", "HSE06 band edges of a bulk crystal in our DFT code, 2 runs (2 to 4 atoms): 6 to 13 s each on 16 vCPUs (AMD EPYC, Intel Xeon).", "r²SCAN+rVV10 relaxation of a slab in our DFT code, 3 runs (32 to 104 atoms): 183 to 625 s each on 16 vCPUs (Intel Xeon).", "r²SCAN+rVV10 single point of a slab in our DFT code, 3 runs (32 to 104 atoms): 15 to 125 s each on 16 vCPUs (AMD EPYC).", "HSE06 band edges of PbSe, at listed points and over the zone, in our DFT code (2 atoms): 9 s on 16 vCPUs (Intel Xeon).", "HSE06 band edges of PbSe over the zone, without and with spin–orbit coupling, each started from r²SCAN, in our DFT code (2 atoms): 41 s on 16 vCPUs (Intel Xeon).", "HSE06 band edges of CuGaO₂, at listed points and over the zone, in our DFT code (4 atoms): 12 s on 16 vCPUs (AMD EPYC)."]}